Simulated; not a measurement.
{"formula": "Mg5Ge3", "space_group": "I4/mcm", "property": "electron–phonon coupling and superconductivity", "method": {"name": "An attempt at harmonic phonons and their coupling to the electrons by linear response in r²SCAN, without spin–orbit coupling", "program": "dft", "known_error": "In our tests, several metals that have been made had an imaginary phonon in PBEsol, and of the 48 that didn't, three had one in r²SCAN."}, "structure": {"cell": {"a": 6.828, "c": 13.673}, "sites": [["Mg", "4c", 0, 0, 0], ["Mg", "16l", 0.1739, 0.6739, 0.148], ["Ge", "4a", 0, 0, 0.25], ["Ge", "8h", 0.3715, 0.8715, 0]], "relaxed_in": "r²SCAN", "starting_structure": "a guess, made by putting other elements into another crystal's structure, and relaxing or resizing it with learned potentials"}, "values": {"electron_phonon_coupling_lambda": null, "superconducting_temperature_K": null}, "ground_state": {"method": "r²SCAN", "program": "dft", "energy_above_hull_meV_per_atom": 147, "magnetic_order": "none"}, "notes_on_the_results": {"notes": ["No value is given. In r²SCAN it has an imaginary harmonic phonon, of 6.0i meV at q = (0.33, 0, 1) in the reciprocal axes of the cell that is given. The crystal may distort, or be held by its atoms' own motion, or the functional may be wrong. In that phonon, Mg has 89% of the atoms' mean square displacement and Ge 11%. That displacement is 76% along c and 24% in the plane of a and b. Of the mean square motion between Mg and its nearest neighbours (Ge), 4% is along the bonds and the rest across them."]}, "run_times": {"this_property": ["r²SCAN single point, 2 runs (16 atoms): 14 s (32 k-points) and 29 s (288 k-points) on 4 vCPUs (Intel Xeon).", "r²SCAN relaxation (16 atoms, 147 k-points, 2 steps): 10 s on 16 vCPUs (Intel Xeon).", "r²SCAN DFPT electron–phonon coupling with its ground state, Boltzmann resistivity and Eliashberg equations, stopped early after an imaginary phonon (16 atoms, 72 k-points, 9-point q-mesh): 3.9 min on 60 vCPUs (Intel Xeon).", "Together these used 4.0 vCPU-hours."]}}